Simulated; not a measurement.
{"formula": "SnB12H12", "space_group": "C2/c", "property": "band gap", "method": {"name": "HSE06, without phonons or spin–orbit coupling, but for the values that name the coupling", "program": "dft", "known_error": "In our tests on crystals other than halides to which it gave 4 to 6 eV, HSE06 missed 14 measured band gaps by 0.4 eV on average, nearly always too narrow, and 28 edges of absorption by as much, either way."}, "notes": ["The change that spin–orbit coupling makes to the gap is from HSE06 made self-consistent with it."], "structure": {"cell": {"a": 7.11, "b": 12.98, "c": 10.674, "beta": 90.51}, "sites": [["Sn", "4e", 0, 0.1791, 0.25], ["B", "8f", 0.0361, 0.1671, 0.9068], ["B", "8f", 0.0806, 0.0564, 0.8136], ["B", "8f", 0.0806, 0.2786, 0.8141], ["B", "8f", 0.1517, 0.2349, 0.6637], ["B", "8f", 0.1544, 0.0982, 0.6622], ["B", "8f", 0.2237, 0.1672, 0.7994], ["H", "8f", 0.0646, 0.1669, 0.0178], ["H", "8f", 0.1151, 0.3344, 0.1622], ["H", "8f", 0.1391, 0.3572, 0.8581], ["H", "8f", 0.1428, 0.0203, 0.3612], ["H", "8f", 0.2363, 0.4491, 0.3986], ["H", "8f", 0.2418, 0.2157, 0.3997]], "relaxed_in": "r²SCAN", "starting_structure": "a guess, made by putting other elements into another crystal's structure, and relaxing or resizing it with learned potentials"}, "values": {"band_gap_eV": 4.31, "gap_type": "direct", "valence_top_at": "Γ", "conduction_bottom_at": "Γ", "least_direct_gap_eV": 4.31, "band_gap_with_spin_orbit_eV": 4.22, "least_direct_gap_with_spin_orbit_eV": 4.22}, "ground_state": {"method": "r²SCAN", "program": "dft", "energy_above_hull_meV_per_atom": 0, "band_gap_eV": 3.72, "band_gap_with_spin_orbit_eV": 3.64, "magnetic_order": "none"}, "run_times": {"this_property": ["HSE06 single point with band energies, 2 runs (50 atoms, 12 k-points): 17 s (bands at 1 k-point) and 26 s (bands at 5 k-points) on 16 vCPUs.", "HSE06+SOC single point with band energies (50 atoms, 12 k-points, bands at 1 k-point): 53 s on 32 vCPUs (Intel Xeon).", "Together these used 40 vCPU-minutes."]}}